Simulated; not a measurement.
{"material": "amorphous Si₃₉Al₃₂Sc₂₁La₈ oxynitride with 11% N", "family": "silicate, aluminate and oxynitride glasses", "design": {"Al": 32, "Mg": 0, "Sr": 0, "La": 8, "Y": 0, "Sc": 21, "Ta": 0, "Ti": 0, "nitrogen": 11}, "nominal_atomic_percent": {"Si": 14.96, "Al": 12.28, "Sc": 8.06, "La": 3.07, "O": 54.86, "N": 6.78}, "method": "One small cell of this glass, which a learned potential quenched from the melt. r²SCAN in the DFT code relaxed the atoms without spin, in a cell whose volume the potential had set, and HSE06 was run on the result. A gap lies between a cell's highest filled and lowest empty levels at Γ, so tail and defect states count. The formation energy is from the elements' crystals and O₂ and N₂ molecules, with no correction. The quench is many orders of magnitude faster than any real melt's, and the glass has no hydrogen or pores, so a deposited film may be denser or lighter. This composition may crystallise, unmix or lose nitrogen when it is really melted.", "check_against_measurements": "None of these values has been checked against measurements.", "atoms_in_the_cell": {"Al": 10, "La": 3, "N": 5, "O": 45, "Sc": 6, "Si": 12}, "shows_crystalline_order": false, "formation_energy_ev_per_atom": -2.996, "r2scan_gap_ev": 3.593, "hse06_gap_ev": 4.529, "relaxation": {"converged": true, "steps": 8, "energy_change_ev": -0.126, "largest_force_left_ev_per_angstrom": 0.058}, "structure_from_the_learned_potential": {"cubic_cell_side_angstrom": 10.155, "positions_angstrom": {"Al": [[6.549, 7.563, 9.534], [8.83, 7.677, 4.459], [3.183, 5.418, 5.661], [2.796, 3.597, 8.055], [5.309, 1.48, 3.094], [0.257, 1.888, 8.601], [5.75, 6.452, 4.878], [5.221, 5.091, 9.912], [1.906, 8.392, 3.069], [9.874, 10.002, 3.143]], "La": [[2.507, 2.694, 4.155], [6.851, 9.956, 5.777], [2.486, 1.047, 0.637]], "N": [[9.555, 5.263, 0.865], [6.74, 4.082, 9.342], [1.584, 5.945, 6.403], [7.61, 2.68, 4.593], [2.438, 6.906, 2.159]], "O": [[9.092, 2.734, 2.126], [4.99, 2.374, 4.625], [1.367, 3.453, 1.296], [7.548, 4.735, 2.676], [1.911, 4.934, 8.9], [10.154, 6.629, 8.403], [2.512, 0.88, 5.536], [7.835, 0.682, 9.506], [8.987, 8.562, 9.586], [8.496, 7.189, 2.73], [0.257, 0.608, 9.847], [7.063, 6.524, 0.748], [1.286, 9.822, 2.155], [3.163, 3.791, 6.364], [8.757, 9.893, 1.694], [6.174, 2.595, 6.987], [4.111, 5.162, 1.204], [7.704, 6.846, 8.288], [3.226, 8.906, 4.083], [8.396, 9.442, 4.1], [4.665, 9.488, 6.281], [6.042, 4.792, 5.35], [6.47, 2.349, 2.155], [4.386, 6.654, 6.065], [2.242, 8.84, 6.611], [5.095, 6.67, 9.106], [0.541, 4.011, 4.776], [9.871, 1.307, 7.055], [5.202, 6.786, 3.182], [9.592, 3.108, 9.59], [6.992, 7.672, 4.967], [9.492, 4.252, 6.993], [5.401, 1.39, 9.246], [0.137, 1.133, 4.346], [6.134, 9.053, 8.348], [6.189, 9.141, 0.588], [0.433, 8.495, 4.161], [9.182, 8.721, 6.85], [1.984, 2.172, 8.625], [2.509, 7.403, 8.732], [3.392, 5.077, 3.909], [5.889, 10.061, 3.531], [3.717, 1.626, 2.379], [4.347, 3.716, 8.882], [9.28, 6.25, 5.288]], "Sc": [[6.931, 8.693, 2.586], [4.143, 7.911, 7.653], [1.767, 5.528, 0.821], [9.444, 2.582, 5.518], [8.556, 4.86, 8.837], [0.59, 9.876, 5.95]], "Si": [[9.041, 10.031, 0.129], [0.148, 5.195, 5.861], [3.849, 6.059, 2.614], [7.664, 3.116, 2.892], [3.239, 9.587, 5.526], [6.174, 3.207, 5.406], [1.567, 6.321, 8.038], [8.217, 5.907, 1.749], [5.804, 2.918, 8.588], [6.326, 0.065, 9.497], [9.907, 3.589, 0.999], [9.026, 7.784, 8.143]]}}, "structure_relaxed_by_dft": {"cubic_cell_side_angstrom": 10.155, "positions_angstrom": {"Al": [[6.591, 7.57, 9.518], [8.822, 7.661, 4.445], [3.174, 5.415, 5.658], [2.808, 3.604, 8.067], [5.285, 1.496, 3.082], [0.272, 1.891, 8.597], [5.749, 6.45, 4.887], [5.302, 5.119, 9.968], [1.895, 8.378, 3.093], [9.874, 9.997, 3.152]], "La": [[2.483, 2.687, 4.163], [6.833, 9.956, 5.752], [2.484, 1.035, 0.651]], "N": [[9.535, 5.26, 0.882], [6.773, 4.065, 9.353], [1.576, 5.982, 6.375], [7.599, 2.689, 4.58], [2.406, 6.879, 2.162]], "O": [[9.081, 2.741, 2.134], [4.986, 2.365, 4.625], [1.363, 3.45, 1.326], [7.511, 4.724, 2.66], [1.929, 4.963, 8.88], [0.039, 6.665, 8.422], [2.486, 0.839, 5.491], [7.858, 0.71, 9.518], [8.933, 8.549, 9.6], [8.449, 7.188, 2.717], [0.274, 0.567, 9.803], [7.011, 6.482, 0.736], [1.3, 9.831, 2.17], [3.148, 3.797, 6.371], [8.776, 9.914, 1.684], [6.184, 2.608, 6.986], [4.124, 5.175, 1.22], [7.737, 6.819, 8.283], [3.224, 8.849, 4.103], [8.36, 9.426, 4.057], [4.65, 9.474, 6.299], [6.003, 4.787, 5.345], [6.459, 2.335, 2.13], [4.374, 6.656, 6.075], [2.211, 8.835, 6.608], [5.132, 6.677, 9.1], [0.537, 4.0, 4.796], [9.87, 1.338, 7.047], [5.191, 6.781, 3.198], [9.626, 3.109, 9.601], [6.985, 7.676, 5.007], [9.493, 4.267, 7.005], [5.424, 1.383, 9.219], [0.111, 1.124, 4.364], [6.192, 9.06, 8.345], [6.202, 9.168, 0.589], [0.408, 8.51, 4.16], [9.184, 8.739, 6.87], [1.998, 2.176, 8.647], [2.57, 7.402, 8.718], [3.381, 5.063, 3.914], [5.856, 10.07, 3.531], [3.698, 1.625, 2.366], [4.369, 3.725, 8.894], [9.25, 6.215, 5.258]], "Sc": [[6.934, 8.762, 2.588], [4.193, 7.886, 7.656], [1.788, 5.511, 0.806], [9.433, 2.595, 5.504], [8.584, 4.85, 8.833], [0.6, 9.901, 5.967]], "Si": [[9.051, 10.027, 0.11], [0.146, 5.205, 5.861], [3.838, 6.055, 2.634], [7.643, 3.109, 2.882], [3.225, 9.552, 5.535], [6.166, 3.212, 5.397], [1.594, 6.354, 8.007], [8.179, 5.902, 1.749], [5.811, 2.93, 8.584], [6.364, 0.077, 9.491], [9.904, 3.59, 1.012], [9.038, 7.782, 8.145]]}}, "run_times": ["a learned potential's quench at 7 K/ps in LAMMPS, 4 melts to a run, 4 runs (399 to 401 atoms): 5,808 to 5,975 s each on 4 vCPUs (AMD EPYC).", "a learned potential's quench of 6 small cells in LAMMPS (81 atoms): 342 s on 4 vCPUs (AMD EPYC).", "r²SCAN relaxation, 6 runs (81 to 83 atoms): 31 to 103 s each on 16 vCPUs (AMD EPYC, Intel Xeon).", "r²SCAN single point, 6 runs (81 to 83 atoms): 6 to 10 s each on 16 vCPUs (AMD EPYC).", "HSE06 single point, 6 runs (81 to 83 atoms): 14 to 35 s each on 16 vCPUs (AMD EPYC, Intel Xeon)."]}